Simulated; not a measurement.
{"material": "Pm-3m SrZrO₃(110) on P-4m2 AlGaAs₂(100) [zincblende (110)]", "family": "junctions of semiconductors and insulators", "design": {"substrate": "AlGaAs2", "film": "SrZrO3 Pm-3m", "fit": 1}, "method": "One abrupt interface between two stoichiometric slabs in vacuum, at 0 K, with the film strained to the substrate. Indices are on the axes of each space group's standard setting. Each crystal was relaxed beforehand in r²SCAN+rVV10 in VASP. The learned potential PET-MAD ranked its faces and endings, and with D3 chose the arrangement, and but for magnetic metals and some other magnets set the film's thinning and inner displacements and each slab's far face, which DFT holds as they are. r²SCAN+rVV10 in our DFT code (PAW, 480 eV, dipole correction) relaxed up to 6 Å on each side of the interface, and the same atoms of each slab alone, for up to three pairs of endings. The values are those of the pair with the highest work of separation less the cost of its two cuts, which is the potential's less what the bare slabs gain in DFT. Band edges are those of the unstrained bulk crystals in HSE06, plus any spin–orbit shift from r²SCAN in VASP, lined up by the atoms' potentials in each slab's middle, and followed to the interface along any field there.", "check_against_measurements": {"summary": "The valence offsets were compared with published measurements on 103 pairs, whatever face was measured, and the conduction offsets on 40, many of them derived from measured gaps. They were 0.91 and 0.93 eV off (root mean square). Half of the valence offsets were within 0.38 eV, but 19 missed by over 1 eV, and the worst by 3.9 eV. Sorted afterwards, those with a face that is said to be made neutral by a partly filled plane, or with a warning of a field, did no better than predicting no change, and those with a gap of over 6 eV were about 1.2 eV off. The work and the dipole are unchecked. About a fifth of the library was added after this comparison: most of its magnets, ordered alloys and semimetals, every crystal of over 24 atoms, and those with Pr, Nd or a noble gas.", "properties": {"valence offset": {"bar": "missed, with a mean error in a change of 0.92 eV, against a bar of 0.35 and 1.76 for predicting no change", "least_change_taken_as_resolved": "0.95 eV"}, "conduction offset": {"bar": "missed, with a mean error in a change of 0.70 eV, against a bar of 0.35 and 1.42 for predicting no change", "least_change_taken_as_resolved": "0.95 eV"}}}, "warnings": ["Under this face, AlGaAs₂'s ordered cell has planes with unlike shares of Ga and Al, where a random alloy's are alike. So its bare levels and the values belong to this ordering and ending, and needn't be the alloy's.", "AlGaAs₂ is a small ordered cell, which stands for a crystal whose mixed atoms are usually disordered. Its gap and band edges may differ from a random one's by a few tenths of an eV.", "Nothing tests how far the two crystals would react in time, or whether this interface could be grown. Other faces, endings or oxygen contents can give very different values."], "caution": "Some of these results are doubtful; see the notes after them.", "substrate": {"formula": "AlGaAs2", "space_group": "P-4m2", "lattice_lengths_A": [3.996, 3.996, 5.672], "face": "(100)", "cells_in_the_ending": 1, "outer_planes_before_relaxing": "AlAs, GaAs at 2.0 Å", "on_the_relaxed_bare_face": "each element's outermost atom lies at a depth of 0.0 Å for As, 0.7 Å for Al and 2.2 Å for Ga", "hse06_gap_eV": 1.75, "r2scan_rvv10_gap_without_spin_orbit_coupling_eV": 1.46, "spin_orbit_coupling_included": true, "bare_ionisation_energy_eV": 5.42, "bare_electron_affinity_eV": 3.67}, "film": {"formula": "SrZrO3", "space_group": "Pm-3m", "lattice_lengths_A": [4.14, 4.14, 4.14], "face": "(110)", "cells_in_the_ending": 1, "outer_planes_before_relaxing": "O, SrZrO at 1.5 Å, O₂ at 2.9 Å (the cut goes through a plane of O₂, and leaves it partly filled, with O)", "on_the_relaxed_bare_face": "each element's outermost atom lies at a depth of 0.0 Å for O, 0.9 Å for Zr and 0.9 Å for Sr", "note": "The lattice lengths are the unstrained crystal's, and the bare levels the strained film's.", "hse06_gap_eV": 4.85, "r2scan_rvv10_gap_without_spin_orbit_coupling_eV": 3.9, "spin_orbit_coupling_included": true, "bare_ionisation_energy_eV": 7.33, "bare_electron_affinity_eV": 2.49}, "fit": "1 cell of SrZrO₃(110) on 1 of AlGaAs₂(100), with [001] along [010], in 22.7 Å² and 59 atoms; the film is strained by −3.1% and −3.5% in the plane and +2.5% along its normal", "values": {"valence_offset_eV": -3.14, "conduction_offset_eV": -0.04, "work_of_separation_J_per_m2": 1.97, "shortest_distance_across_A": 1.76, "interface_dipole_eV": -1.22, "alignment": "between types I and II, as the two conduction edges are nearly level"}, "standard_errors": {}, "definitions": {"valence_offset_eV": "The film's valence edge less the substrate's.", "conduction_offset_eV": "The film's conduction edge less the substrate's.", "work_of_separation_J_per_m2": "The energy to part the interface into two relaxed slabs, with the film still strained.", "shortest_distance_across_A": "The shortest distance between an atom of the substrate and one of the film.", "interface_dipole_eV": "How far joining raises the film's levels against the substrate's, from where a common vacuum level puts them."}, "search": ["the learned potential PET-MAD, with D3's dispersion, relaxed 32 placings of 2 pairs of endings, and has a work of separation of 1.95 J/m² for this one", "AlGaAs₂ ends, before relaxing and in one cell of its face, in AlAs, GaAs at 2.0 Å", "SrZrO₃ ends, before relaxing and in one cell of its face, in O, SrZrO at 1.5 Å, O₂ at 2.9 Å (the cut goes through a plane of O₂, and leaves it partly filled, with O)", "AlGaAs₂'s indices are on its ordered cell's axes, and its (100) is the (110) face of its parent zincblende"], "other_endings": ["in the same DFT with AlGaAs₂ ending in GaAs, AlAs at 2.0 Å, which ranks 0.60 J/m² behind: valence offset −2.99 eV, conduction offset +0.11 eV, dipole −1.18 eV and work of separation 1.37 J/m², with a bare ionisation energy of 5.52 eV for AlGaAs₂ and O–Ga nearest across (its joined cell's furthest atom, of O, moved 0.59 Å)"], "bonding": "shortest distance across 1.76 Å (O–Al, the film's atom first); contacts within 1.17 times their covalent radii and 0.7 Å of both atoms' shortest: O–Al 4.4 per nm² at 1.76 Å, Sr–As 4.4 per nm² at 3.09 Å, Zr–As 8.8 per nm² at 3.43–3.44 Å", "structure": {"cell_A": [[3.996, 0.0, 0.0], [0.0, 5.672, 0.0], [0.0, 0.0, 57.6]], "symbols": "Ga As Al As Ga As Al As Ga As Al As Ga As Al As Ga As Al As Ga As Al As O Sr Zr O O O Sr Zr O O O Sr Zr O O O Sr Zr O O O Sr Zr O O O Sr Zr O O O Sr Zr O O", "substrate_atoms": 24, "positions_from_the_learned_potential_A": [[3.99, 5.25, 7.72], [1.99, 4.08, 7.03], [2.0, 2.85, 9.16], [3.99, 1.43, 9.28], [0.0, 5.65, 11.28], [2.0, 4.22, 11.23], [2.0, 2.84, 13.25], [0.0, 1.42, 13.25], [0.0, 0.0, 15.25], [2.0, 4.25, 15.25], [2.0, 2.84, 17.25], [0.0, 1.42, 17.25], [0.0, 0.0, 19.25], [2.0, 4.25, 19.25], [2.0, 2.84, 21.25], [0.0, 1.42, 21.25], [0.0, 0.0, 23.24], [2.0, 4.25, 23.24], [2.0, 2.83, 25.23], [3.99, 1.42, 25.24], [0.0, 5.67, 27.25], [2.0, 4.25, 27.2], [2.0, 2.81, 29.16], [0.0, 1.29, 29.33], [1.99, 3.54, 50.57], [3.98, 2.51, 49.64], [1.99, 5.26, 49.69], [3.99, 0.07, 50.02], [1.99, 1.39, 48.38], [1.99, 4.37, 47.91], [3.99, 5.36, 46.51], [1.99, 2.59, 46.74], [3.99, 2.71, 46.69], [1.99, 4.04, 45.18], [1.99, 1.2, 45.18], [3.98, 2.62, 43.69], [1.99, 5.46, 43.69], [3.98, 5.46, 43.69], [1.99, 1.2, 42.19], [1.99, 4.04, 42.19], [3.98, 5.46, 40.69], [1.99, 2.62, 40.69], [3.98, 2.62, 40.69], [1.99, 4.04, 39.19], [1.99, 1.2, 39.19], [3.98, 2.62, 37.69], [1.99, 5.46, 37.69], [3.98, 5.46, 37.69], [1.99, 1.2, 36.19], [1.99, 4.04, 36.19], [3.98, 5.49, 34.74], [1.99, 2.66, 34.68], [3.98, 2.44, 34.63], [1.99, 4.34, 33.47], [1.99, 1.57, 32.86], [3.98, 2.85, 31.99], [1.99, 5.53, 31.72], [3.99, 5.38, 32.17], [1.99, 3.79, 30.62]], "relaxed_positions_A": [[3.99, 5.25, 7.72], [1.99, 4.08, 7.03], [2.0, 2.85, 9.16], [3.99, 1.43, 9.28], [0.0, 5.65, 11.28], [2.0, 4.22, 11.23], [2.0, 2.84, 13.25], [0.0, 1.42, 13.25], [0.0, 0.0, 15.25], [2.0, 4.25, 15.25], [2.0, 2.84, 17.25], [0.0, 1.42, 17.25], [0.0, 0.0, 19.25], [2.0, 4.25, 19.25], [2.0, 2.84, 21.25], [0.0, 1.42, 21.25], [0.0, 0.0, 23.24], [2.0, 4.25, 23.24], [2.0, 2.83, 25.23], [3.99, 1.41, 25.25], [-0.0, 5.67, 27.26], [2.0, 4.25, 27.22], [1.99, 2.81, 29.18], [-0.0, 1.3, 29.34], [1.99, 3.54, 50.59], [3.99, 2.51, 49.66], [1.99, 5.26, 49.71], [3.99, 0.07, 50.04], [1.99, 1.39, 48.4], [1.99, 4.37, 47.93], [3.99, 5.36, 46.53], [1.99, 2.59, 46.76], [3.99, 2.71, 46.71], [1.99, 4.04, 45.21], [1.99, 1.2, 45.21], [3.99, 2.62, 43.71], [1.99, 5.46, 43.71], [3.99, 5.46, 43.71], [1.99, 1.2, 42.21], [1.99, 4.04, 42.21], [3.99, 5.46, 40.71], [1.99, 2.62, 40.71], [3.99, 2.62, 40.71], [1.99, 4.04, 39.21], [1.99, 1.2, 39.21], [3.99, 2.62, 37.71], [1.99, 5.46, 37.71], [3.99, 5.46, 37.71], [1.99, 1.2, 36.21], [1.99, 4.04, 36.21], [3.99, 5.49, 34.75], [1.99, 2.66, 34.7], [3.99, 2.43, 34.67], [1.99, 4.35, 33.49], [1.99, 1.59, 32.87], [3.99, 2.87, 32.0], [1.99, 5.54, 31.74], [3.99, 5.39, 32.2], [1.99, 3.8, 30.64]], "largest_force_eV_per_A": 0.063}, "notes_on_the_results": {"warnings": ["In the slab of SrZrO₃, the elements' potentials have shifted from the bulk's by amounts that differ by 0.40 eV, and their mean places its edges.", "SrZrO₃'s bare levels, and so the dipole, are those of its partly filled plane, and may be far from a real surface's. So may the line-up, where the crystals hardly bond."]}, "run_times": ["structure search with the learned potential PET-MAD and D3 (59 atoms): 221 s on 16 vCPUs (AMD EPYC).", "r²SCAN+rVV10 potentials and edges of a bulk crystal in our DFT code, 2 runs (4 to 5 atoms): 4 to 7 s each on 16 vCPUs (AMD EPYC, Intel Xeon).", "HSE06 band edges of a bulk crystal in our DFT code, 2 runs (4 to 5 atoms): 7 to 9 s each on 16 vCPUs (AMD EPYC).", "r²SCAN+rVV10 relaxation of a slab in our DFT code, 5 runs (24 to 59 atoms): 38 to 412 s each on 16 vCPUs (AMD EPYC, Intel Xeon).", "r²SCAN+rVV10 single point of a slab in our DFT code, 5 runs (24 to 59 atoms): 13 to 142 s each on 16 vCPUs (AMD EPYC, Intel Xeon)."]}